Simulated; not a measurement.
{"film": "amorphous In–Sn–Zn oxide (In:Sn:Zn = 4:1:1)", "defect": "an oxygen vacancy", "series": "Oxygen vacancies in amorphous In–Sn–Zn oxide (In:Sn:Zn = 4:1:1), from site to site", "method": "Plane-wave PAW DFT in our DFT code, at the one k-point (¼, ¼, ¼) and at the film's own fixed lattice. r²SCAN found the structures, with the middle of a smooth cutoff at 330 eV in the searches and then at 540 eV. HSE06, DD-PBE0 and HISS are single points at those structures, at 510 eV. DD-PBE0 has 1/ε∞ = 0.248 of exact exchange, by the film's calculated ε∞, and HISS is a double range-separated hybrid. An even number of electrons was relaxed without spin, and then tested for a lower magnetic state in r²SCAN, but in the hybrids only at saddles with a narrow gap. \"HSE06, relaxed\" is no single point, but has each structure converged again in HSE06. At each charge DFT relaxed starting structures about the site, and for a full shell that stayed there a learned potential proposed more. The lowest form at the site was taken, which needn't be the lowest in the cell. Where hops were searched, it then settled, step by step, into any lower minimum that it reaches with its electrons kept, either over less than 0.2 eV or, if that minimum is no hop away, by a way no higher than its lowest hop. Values are for the settled form unless they say otherwise. A vacancy lies at that O site of the perfect film which is left over when all O are matched to those by the least movement, so it can move while trapped electrons stay on some of the same metals. An ionised one often settles at another site, and its main level then includes that move. Annealing, which wasn't done, would let an ionised one find lower sites and the glass close up further about it, and so raise its levels. Where no other start held two electrons, some moved metals or an O by 1 to 3 Å to make room for them, and how fast such a form arises is unknown. A hop moves an O or H by over 1.5 Å to another site, or changes what an H is bonded to. It keeps any trapped electrons at every minimum and saddle on its way, and in r²SCAN has a barrier back of at least 0.15 eV. Its barrier is r²SCAN's highest saddle over the start, with no zero-point energy or correction for images. Where it has several, those within 0.1 eV of that one were tested too, and some lower ones, as where its prefactor is large. Its rate adds the waiting time over any of them that lengthens the wait by a quarter or more in some method. An untested one may still be the slowest. A rate is along that one way, and counts no time in any minimum but the start. A hop's end may fall further. A single hop may be undone, so these aren't the activation energies of diffusion. Climbing-image nudged elastic bands (NEBs) ran towards the likeliest neighbouring minima. A saddle was sought at each hump, and any that converged was relaxed down both sides, until saddles, or NEBs with no hump, joined the two ends, or a few rounds had run. The lowest hops found are given, with each sort of end in turn. Rates are from harmonic transition-state theory with quantum modes and no thermal expansion, times Skodje and Truhlar's tunnelling factor for a parabolic barrier. A prefactor is one saddle's rate divided by exp(−barrier/kT), so it includes the zero-point energy, which the barrier leaves out. Every method's rate has r²SCAN's prefactor, in which any other mode within 15 cm⁻¹ of zero counts as 15. The modes are the whole cell's, at the lower cutoff. Structures and charges are r²SCAN's. A metal counts as bonded to O and to H within 2.65 and 2.45 Å for In, 2.6 and 2.35 Å for Sn and 2.5 and 2.25 Å for Zn. A bond to O is broken or made if it passes that by 0.15 Å on both sides. Coordinates are in Å from the O, the vacant site, the H or the middle of two H.", "film's_making": "The film is modelled by 6 cubic and periodic cells of 150 atoms, with no surface and no hydrogen of their own. They're fully oxidised (In at +3, Sn at +4, Zn at +2), so no cation dopes them, and they have no carriers. A learned potential cooled each from a melt, at 30 K/ps from 1,900 to 700 K, at no pressure. Its cations began mixed at random, and cells so small can't show whether they would separate. r²SCAN relaxed the cells to zero pressure, though a cube keeps a shear stress, mostly of 1 to 2 GPa, and aged them: it put a vacancy (neutral, and +2) or a proton at each O, or a hydride beside each metal atom, relaxed, undid that and relaxed again, and kept forms that were over 0.04 eV lower with no O–O or metal–metal bond. A wider search can still find lower ones. A sputtered or ALD film isn't made so, and its structure may differ.", "known_errors": "A random sample of defects was repeated, across some tens of amorphous oxides of In or Sn with various other cations. At the same structures, 55 r²SCAN barriers differed in VASP by 0.04 eV (root mean square; 5% of their mean). Against the RPA at the same structures, 227 barriers differed by 14% of their mean in r²SCAN, 8% in HSE06, 7% in DD-PBE0 and 18% in HISS (root mean squares). On average r²SCAN's were 7% lower, and HISS's 7% higher. The following tests are of the same methods in amorphous In–Ga–Zn oxides, and not in this film. At 34 sites r²SCAN's search was repeated with twice the effort and another seed. Of their 50 lowest barriers, 37 stayed within 0.05 eV. The rest moved by a median of 24%, and three several-fold, mostly as the defect began in another form. At the full cutoff and with opposite finite differences, 12 hops' r²SCAN prefactors moved by 0.08 of a decade (root mean square; 20%), but the harmonic approximation itself wasn't tested. Converged again in cells eight times as large, in r²SCAN at the lower cutoff, 61 barriers moved by 0.10 eV (root mean square; 12% of their mean), and most where the defect rearranges the film widely. Nine more had saddles whose filled level lay over r²SCAN's conduction edge or within 0.3 eV of it, and at least four of those ionised. Even with their electrons kept at the defect, the nine fell by 25% on average (17% in HSE06 at those structures), and two by over 75%. ", "lab_check": "Nothing that this method gives for defects in this film has been checked against measurements. Against six measured amorphous oxides with Sn or Mg, HSE06's gaps were on average 31% too narrow, and HISS's and DD-PBE0's 12 and 15% off (root mean squares). What follows is of the same method in oxides of In, Ga and Zn alone. We found no measured barrier or rate that is known to be this defect's, so these values are unchecked. Models of films' anneals and transistors' drift that were built on like calculations have missed their tests against measurements.", "cell": {"atoms": "In40 Sn10 Zn10 O90", "side_Å": 12.44, "film's_density_g/cm³": 6.72}, "site": "cell 4, site 140 (In3Sn), an O that was chosen at random, apart from its cell's others, but its defect then led to a lower form of the cell, in which it needn't be a typical one", "charges": [{"charge": "+2", "start": {"vacant_O_site_in_the_perfect_film,_which_isn't_the_chosen_one": {"its_metals_(and_how_many_O_each_has)": "Sn at 2.03 Å (6 O), Zn at 2.10 Å (5 O), In at 2.30 Å (5 O), In at 2.32 Å (6 O)", "Bader_charge_e": -1.3, "electron's_potential_energy_over_the_mean_at_O_eV": 0.14}}, "search": "20 relaxations at neighbouring places, 37 NEBs and 41 saddles", "hops": [{"hop": "the vacancy moves", "saddles_on_the_way": 2, "film's_change": {"furthest_move": "O by 2.73 Å", "move_over_0.5_Å": "3 O, 2 In and 1 Zn", "bonds_broken": "6 In–O, 1 Sn–O and 2 Zn–O", "bonds_made": "2 In–O, 1 Sn–O and 3 Zn–O"}, "saddle": {"its_unstable_mode_moves_most": "O", "moving_O's_metals": "In at 2.02 Å (5 O), In at 2.08 Å (6 O)", "atoms_within_3.5_Å_of_the_moving_O_xyz": "O 0.00 0.00 0.00; In 0.93 -1.56 -0.88; In -0.91 -0.12 1.87; O -0.39 2.13 -1.46; Zn 1.99 0.30 1.78; Sn -2.15 1.11 -1.34; O -2.66 0.80 0.69; In 1.67 2.14 -0.96; O 2.67 0.17 -1.38; O 1.76 2.20 1.16; O 0.85 -1.46 2.55; O -1.83 -2.01 1.49; O 0.13 -3.22 0.22", "imaginary_wavenumber_cm⁻¹": 169}, "end": {"metals_about_the_emptied_site": "In3Sn"}, "end_over_the_start_eV": {"r²SCAN": -0.61, "HSE06": -0.68, "DD-PBE0": -0.67, "HISS": -0.66, "HSE06, relaxed": -0.69}, "barrier_eV": {"r²SCAN": 0.51, "HSE06": 0.51, "DD-PBE0": 0.51, "HISS": 0.57, "HSE06, relaxed": 0.52}, "barrier's_range_across_methods": {"eV": 0.06, "percent_of_their_mean": 11}, "repeats": [{"method": "Exact exchange with RPA correlation in our DFT code, on r²SCAN's orbitals, with a screening cutoff of 200 eV and at the same k-point and structures. The program warns of so coarse a mesh, but in one InGaZnO₄ cell a 2×2×2 one moved a level and two barriers by under 0.01 eV (about 1% of a barrier).", "barrier_eV": 0.51}], "zero-point_change_eV": -0.02, "rates": {"100 °C": {"prefactor_THz": 12.0, "log10_of_the_rate_per_second": {"r²SCAN": 6.1, "HSE06": 6.2, "DD-PBE0": 6.2, "HISS": 5.4, "HSE06, relaxed": 6.1}, "range_in_decades": 0.7}, "250 °C": {"prefactor_THz": 11.0, "log10_of_the_rate_per_second": {"r²SCAN": 8.1, "HSE06": 8.1, "DD-PBE0": 8.1, "HISS": 7.6, "HSE06, relaxed": 8.1}, "range_in_decades": 0.5}, "400 °C": {"prefactor_THz": 11.0, "log10_of_the_rate_per_second": {"r²SCAN": 9.2, "HSE06": 9.2, "DD-PBE0": 9.2, "HISS": 8.8, "HSE06, relaxed": 9.2}, "range_in_decades": 0.4}}}, {"hop": "the vacancy moves", "saddles_on_the_way": 1, "film's_change": {"furthest_move": "O by 2.23 Å", "move_over_0.5_Å": "2 O", "bonds_broken": "4 In–O and 1 Zn–O", "bonds_made": "2 In–O, 1 Sn–O and 3 Zn–O"}, "saddle": {"its_unstable_mode_moves_most": "O", "moving_O's_metals": "In at 1.98 Å (5 O), In at 2.10 Å (6 O)", "atoms_within_3.5_Å_of_the_moving_O_xyz": "O 0.00 0.00 0.00; In 1.11 0.00 1.64; In -0.62 0.63 -1.90; O -1.46 -2.44 0.68; O -2.26 -0.70 -1.73; O 0.49 -1.28 -2.64; O 0.95 1.97 -2.09; In -1.19 -2.49 -1.46; O -1.68 2.39 -1.14; O 0.38 -1.72 2.67; Zn -2.12 -1.28 2.06; In 2.16 -1.95 -1.49; O 2.93 -0.98 1.27; Sn -2.04 2.57 0.87; O 0.75 1.57 2.92; In 2.74 1.74 -1.16; O 2.88 1.73 0.97", "imaginary_wavenumber_cm⁻¹": 156}, "end": {"metals_about_the_emptied_site": "In3"}, "end_over_the_start_eV": {"r²SCAN": -0.74, "HSE06": -0.74, "DD-PBE0": -0.74, "HISS": -0.72, "HSE06, relaxed": -0.76}, "barrier_eV": {"r²SCAN": 0.53, "HSE06": 0.55, "DD-PBE0": 0.55, "HISS": 0.58, "HSE06, relaxed": 0.54}, "barrier's_range_across_methods": {"eV": 0.05, "percent_of_their_mean": 9}, "zero-point_change_eV": -0.01, "rates": {"100 °C": {"prefactor_THz": 5.8, "log10_of_the_rate_per_second": {"r²SCAN": 5.6, "HSE06": 5.3, "DD-PBE0": 5.3, "HISS": 4.9, "HSE06, relaxed": 5.5}, "range_in_decades": 0.7}, "250 °C": {"prefactor_THz": 5.9, "log10_of_the_rate_per_second": {"r²SCAN": 7.7, "HSE06": 7.4, "DD-PBE0": 7.4, "HISS": 7.2, "HSE06, relaxed": 7.6}, "range_in_decades": 0.5}, "400 °C": {"prefactor_THz": 5.9, "log10_of_the_rate_per_second": {"r²SCAN": 8.8, "HSE06": 8.6, "DD-PBE0": 8.6, "HISS": 8.4, "HSE06, relaxed": 8.7}, "range_in_decades": 0.4}}}, {"hop": "the vacancy moves", "saddles_on_the_way": 1, "film's_change": {"furthest_move": "O by 2.68 Å", "move_over_0.5_Å": "2 O", "bonds_broken": "3 In–O", "bonds_made": "3 In–O and 1 Zn–O"}, "saddle": {"its_unstable_mode_moves_most": "O", "moving_O's_metals": "Sn at 1.91 Å (5 O), In at 2.12 Å (6 O)", "atoms_within_3.5_Å_of_the_moving_O_xyz": "O 0.00 0.00 0.00; Sn -0.45 1.31 1.32; In 1.07 -0.86 -1.62; O -2.40 1.22 0.52; O -0.59 -2.15 -1.59; O 1.37 2.29 1.27; O 2.38 0.77 -1.66; O 2.61 -1.60 -0.18; In -2.15 1.73 -1.54; Zn -0.53 -2.51 2.27", "imaginary_wavenumber_cm⁻¹": 164}, "end": {"metals_about_the_emptied_site": "In2Sn"}, "end_over_the_start_eV": {"r²SCAN": -0.31, "HSE06": -0.3, "DD-PBE0": -0.3, "HISS": -0.26, "HSE06, relaxed": -0.3}, "barrier_eV": {"r²SCAN": 0.91, "HSE06": 0.88, "DD-PBE0": 0.88, "HISS": 0.89, "HSE06, relaxed": 0.87}, "barrier's_range_across_methods": {"eV": 0.03, "percent_of_their_mean": 4}, "zero-point_change_eV": -0.01, "rates": {"100 °C": {"prefactor_THz": 1.8, "log10_of_the_rate_per_second": {"r²SCAN": 0.0, "HSE06": 0.4, "DD-PBE0": 0.4, "HISS": 0.2, "HSE06, relaxed": 0.5}, "range_in_decades": 0.4}, "250 °C": {"prefactor_THz": 1.8, "log10_of_the_rate_per_second": {"r²SCAN": 3.5, "HSE06": 3.8, "DD-PBE0": 3.8, "HISS": 3.7, "HSE06, relaxed": 3.8}, "range_in_decades": 0.3}, "400 °C": {"prefactor_THz": 1.8, "log10_of_the_rate_per_second": {"r²SCAN": 5.5, "HSE06": 5.7, "DD-PBE0": 5.7, "HISS": 5.6, "HSE06, relaxed": 5.7}, "range_in_decades": 0.2}}}]}, {"charge": "0", "start": {"vacant_O_site_in_the_perfect_film": {"its_metals_(and_how_many_O_each_has)": "In at 2.16 Å (6 O), Sn at 2.16 Å (6 O), In at 2.35 Å (6 O), In at 2.35 Å (6 O)", "Bader_charge_e": -1.3, "electron's_potential_energy_over_the_mean_at_O_eV": -0.37}, "trapped_electrons": {"of_the_highest_filled_level": "In with 3 O has 31% (and gains 0.96 e), In with 5 O has 5% (and gains 0.15 e)", "closest_of_those_metals": "In–In at 3.38 Å, against 3.87 in the perfect film"}}, "search": "14 relaxations at neighbouring places, 22 NEBs and 23 saddles", "ionising": "It can give electrons to the conduction band. In r²SCAN the lowest such way found has its top 0.89 eV over the start. That is only an upper bound, and has no rate, since the band lies well over its true edge at this k-point.", "hops": [{"hop": "the vacancy moves", "saddles_on_the_way": 2, "film's_change": {"furthest_move": "O by 2.86 Å", "move_over_0.5_Å": "3 O and 1 Zn", "bonds_broken": "4 In–O and 3 Zn–O", "bonds_made": "4 In–O and 3 Zn–O"}, "saddle": {"its_unstable_mode_moves_most": "O", "moving_O's_metals": "Sn at 1.97 Å (5 O), In at 2.27 Å (6 O)", "atoms_within_3.5_Å_of_the_moving_O_xyz": "O 0.00 0.00 0.00; Sn -0.05 1.11 -1.63; In 1.28 -0.20 1.86; Zn -0.23 -2.58 -0.23; O 0.30 -2.06 1.63; In -1.73 -0.96 1.77; O -2.14 -1.72 -0.20; O 2.81 0.08 0.48; In -1.26 2.34 1.23; O 1.76 2.10 -1.40; O -2.05 0.89 -2.21; Zn -3.10 -0.39 -1.20; O -0.68 3.02 -1.32; O -0.46 -0.20 3.37; In 3.05 -1.45 -0.84", "imaginary_wavenumber_cm⁻¹": 189}, "end": {"trapped_electrons": {"of_the_highest_filled_level": "Sn with 3 O has 31% (and gains 1.02 e)"}, "metals_about_the_emptied_site": "In2SnZn"}, "end_over_the_start_eV": {"r²SCAN": -0.58, "HSE06": -0.56, "DD-PBE0": -0.57, "HISS": -0.57}, "barrier_eV": {"r²SCAN": 0.89, "HSE06": 1.0, "DD-PBE0": 1.02, "HISS": 1.28, "HSE06, relaxed": 0.98}, "barrier's_range_across_methods": {"eV": 0.4, "percent_of_their_mean": 38}, "zero-point_change_eV": -0.06, "rates": {"100 °C": {"prefactor_THz": 430.0, "log10_of_the_rate_per_second": {"DD-PBE0": 0.8, "HISS": -2.7}, "range_in_decades": 3.5}, "250 °C": {"prefactor_THz": 370.0, "log10_of_the_rate_per_second": {"DD-PBE0": 4.7, "HISS": 2.2}, "range_in_decades": 2.5}, "400 °C": {"prefactor_THz": 340.0, "log10_of_the_rate_per_second": {"DD-PBE0": 6.9, "HISS": 4.9}, "range_in_decades": 1.9}}, "notes": ["At the saddle, in r²SCAN, HSE06 and relaxed HSE06, the highest filled level lies over the conduction edge or within 0.3 eV of it, so in a larger cell the band may take its electrons.", "At the end, relaxing in HSE06 led to another structure, with a move of 0.7 Å, so that has no value."]}], "notes": ["The search went on past any minimum in which its electrons stayed on the same two metals, or in the same lone pair of a Sn, Sb or Ge, and counted that as its own site."]}], "note_on_the_runs": "A run of rough relaxations has up to four, with the time of all and the steps of the longest.", "run_times": ["rough r²SCAN relaxations of a search, in our DFT code, 17 runs (149 atoms): 110 to 1,549 s each on 4 vCPUs (AMD EPYC, AMD EPYC 9755, Intel Xeon).", "rough r²SCAN bands, with their saddles and descents, in our DFT code, 86 runs (149 atoms): 216 to 3,458 s each on 4 vCPUs (AMD EPYC, AMD EPYC 9755, Intel Xeon).", "r²SCAN saddle search and single point, in our DFT code, 5 runs (149 atoms): 261 to 502 s each on 8 vCPUs (Intel Xeon).", "single points in HSE06, DD-PBE0, HISS, with the search for lower states, in our DFT code, 8 runs (149 atoms): 36 to 90 s each on one H100.", "HSE06 saddle search and single point, in our DFT code, 4 runs (149 atoms): 26 to 37 s each on one H100.", "r²SCAN relaxation and single point, in our DFT code, 4 runs (149 atoms): 245 to 496 s each on 8 vCPUs (Intel Xeon, Intel Xeon 6975P-C).", "HSE06 relaxation and single point, in our DFT code, 4 runs (149 atoms): 21 to 33 s each on one H100.", "the whole cell's rough r²SCAN force constants, by finite differences, in our DFT code, 6 runs (149 atoms): 154 to 227 s each on one H100.", "single point with r²SCAN, then the RPA, in our DFT code, 3 runs (149 atoms): 72 to 73 s each on one H100."]}